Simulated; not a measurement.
{"formula": "BaSrHg4", "space_group": "P6/mmm", "property": "orbital make-up of the electronic states", "method": {"name": "r²SCAN, with Löwdin's projections of the states", "program": "our DFT code", "known_error": "In our tests on 61 crystals, our DFT code and VASP agreed within 0.05 eV on a centre and 1 point on a share nine times in ten, but another choice of orbitals often changes a share by 10 to 60% of itself, and typically moves a centre by 0.1 eV, or by 0.3 for an early metal's d and 0.7 for a metal's p."}, "notes": ["Our DFT code projects the states on free atoms' orbitals, made orthogonal by Löwdin's method, and our own script averages over energy, so counts and shares are approximate.", "A shell's centre is the mean energy of the middle 80% of its filled states, over all its element's atoms, and its marks are the means around their 10% and 90% points. Its count includes its share of the bonds, so a formally empty shell has one too.", "Energies are from the Fermi level, and states are counted down to −17 eV. A shell may have gaps between its marks, so its centre is a mean and needn't be a level. Weight in a distant band can pull a mark far out, and the centre too.", "Densities of states are of both spins, and are converged to about 5%, except beside narrow peaks and in dips. Those at the Fermi level are averaged over about 0.1 eV, so beside a steep edge they take in its tail.", "The empty d shells of Ba and Sr are projected on for the shares, and not for the counts.", "The d shells of Ba and Sr are wide enough to take in part of the neighbours' states, so their weight at the Fermi level can be too high.", "These states are calculated without spin–orbit coupling, which would split Ba 5p and Hg 5d."], "caution": "Some of these results are doubtful; see the notes after them.", "structure": {"cell": {"a": 5.091, "c": 8.176}, "sites": [["Ba", "1a", 0, 0, 0], ["Sr", "1b", 0, 0, 0.5], ["Hg", "4h", "1/3", "2/3", 0.2712]], "relaxed_in": "r²SCAN", "starting_structure": "a guess, made by putting other elements into another crystal's structure, and relaxing or resizing it with learned potentials"}, "values": {"filled_shells": {"Ba 5p": {"electrons_per_atom": 6.0, "centre_eV": -14.34, "lower_mark_eV": -14.4, "upper_mark_eV": -14.3}, "Hg 5d": {"electrons_per_atom": 10.0, "centre_eV": -7.59, "lower_mark_eV": -8.3, "upper_mark_eV": -6.9}}, "states_at_the_fermi_level_per_eV_per_atom": 0.73, "mean_states_per_eV_per_atom_in_ranges_from_the_fermi_level": {"−1.5 to 0 eV": 0.46, "−0.3 to 0 eV": 0.61, "0 to 0.3 eV": 0.74, "0 to 1.5 eV": 0.54}, "shares_at_the_fermi_level_percent": {"Ba 5d": 23, "Sr 4d": 23, "Hg 5d": 1, "the rest": 53}, "states_at_the_fermi_level_per_eV_per_atom_of_its_element": {"Ba 5d": 1.03, "Sr 4d": 1.02, "Hg 5d": 0.009}}, "ground_state": {"method": "r²SCAN", "program": "our DFT code", "energy_above_hull_meV_per_atom": 0, "magnetic_order": "none"}, "notes_on_the_results": {"notes": ["Within 1.5 eV of the Fermi level the density of states, per eV and atom and averaged over about 0.1 eV, is highest (0.77) at +0.10 eV. Within 1.5 eV of the Fermi level it is lowest (0.20) at the lower end of that range.", "The rest of the states lies in shells that aren't named, such as most elements' outer s, or in no orbital, as between the atoms. At the Fermi level it is so large that the named shells are a poor description. Most metals' empty p shells aren't projected on, so their neighbours' counts and shares take in part of that weight.", "The remaining notes are on the crystal's structure and ground state.", "Learned potentials relaxed some other structures of this formula and put them higher, and DFT didn't calculate them, so one may still be lower."]}, "run_times": {"this_property": ["Our DFT code, r²SCAN single point with density of states, 2 runs (6 atoms, 320 k-points, 1,800-point k-mesh for the density of states): 72 to 73 s each on 4 vCPUs (Intel Xeon).", "Of these, the runs added for the analysis of the shells (methods run: r²SCAN) used 4.8 vCPU-minutes.", "Of these, the runs added for the analysis of the Fermi level (methods run: r²SCAN) used 4.9 vCPU-minutes.", "A calculation may also rest on runs that weren't added for it."]}}